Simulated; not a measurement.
{"formula": "CmCuZnAs2", "space_group": "P3m1", "property": "band gap", "method": {"name": "HSE06, without phonons or spin–orbit coupling", "program": "dft"}, "notes": ["The run keeps the crystal's symmetry, so it could miss a gap that needs orbitals or charges to order.", "HSE06 exaggerates a metal's splitting of the spins, and can make a half-metal of one that really has no such gap, or no moments.", "The remaining notes are on the crystal's structure and ground state.", "Nearly all the compounds of Cm from which the hull is built are copies of like elements' compounds, so a missing competing phase is likelier than usual.", "r²SCAN can choose the wrong magnetic order in a metal."], "caution": "Some of these results are doubtful; see the notes after them.", "values": {"band_gap_eV": 0.0, "gap_of_one_spin_eV": 1.16}, "structure": {"cell": {"a": 4.124, "c": 6.791}, "sites": [["Cm", "1a", 0, 0, 0], ["Cu", "1b", "1/3", "2/3", 0.3434], ["Zn", "1c", "2/3", "1/3", 0.6085], ["As", "1b", "1/3", "2/3", 0.7277], ["As", "1c", "2/3", "1/3", 0.2437]], "relaxed_in": "r²SCAN", "starting_structure": "a guess, made by putting other elements into another crystal's structure, with its cell estimated from like compounds, by learned potentials and a fit to DFT's volumes"}, "ground_state": {"method": "r²SCAN", "program": "dft", "energy_above_hull_meV_per_atom": 0, "band_gap_eV": 0.0, "band_gap_with_spin_orbit_eV": 0.0, "magnetic_order": "ferromagnetic", "kind_of_order_is_decided_in_this_method": false}, "notes_on_the_results": {"notes": ["The valence and conduction bands overlap, by at least 0.13 eV.", "It is a half-metal in HSE06: the minority spin has a gap of 1.16 eV, with the Fermi level about 0.7 eV above the gap's lower edge.", "In r²SCAN it is a half-metal too.", "The remaining notes are on the crystal's structure and ground state.", "The magnetic order is undecided, since the lowest states are too close to rank with confidence.", "The gap depends on the order: in r²SCAN and on the same k-points, another state, with opposed spins and no net moment, has a gap of 0.33 eV."], "on_the_method": {"known_error": "In our tests HSE06 and r²SCAN disagreed on which magnets are half-metals, as on Co₂MnSi and Co₂FeSi, and we have no test of one spin's gap against measurement."}}, "run_times": {"this_property": ["HSE06 single point with band energies, 2 runs (5 atoms, 196 k-points, bands at 3 k-points, spin-polarised): 87 s to 1.9 min each on 16 vCPUs (Intel Xeon).", "PBEsol+U single point, 3 runs (5 atoms, 36 k-points, spin-polarised): 6 to 9 s each on 4 vCPUs (Intel Xeon), summing to 22 s.", "PBEsol+U search for the lowest filling of the orbitals (5 atoms, 36 k-points, spin-polarised, light settings): 5 s on 4 vCPUs (Intel Xeon).", "Together these used 55 vCPU-minutes."]}}